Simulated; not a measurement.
{"formula": "FrRbNaSb", "space_group": "P-3m1", "property": "Bader charges", "method": {"name": "r²SCAN+rVV10, with Bader's analysis of the density", "program": "our DFT code", "known_error": "In our tests on over 100 crystals, our DFT code's and VASP's mean charges of an element differed by 0.01 e in the median, and by about 0.3 e at most, in perchlorates, where our DFT code's match a calculation with all the electrons."}, "notes": ["A Bader charge is not an oxidation state: in a salt it's usually smaller, and in an alloy it also counts how the atoms share the space.", "Our own script averages the atoms' charges, and gives any maximum of the density on a bond between two like atoms of a non-metal or metalloid to those atoms.", "The values leave out spin–orbit coupling.", "The remaining notes are on the crystal's structure and ground state.", "Nearly all the compounds of Fr from which the hull is built are copies of like elements' compounds, so a missing competing phase is likelier than usual.", "Without spin–orbit coupling, a narrow gap in r²SCAN+rVV10 of a compound of Sb, Te, Hg or Tl can be too wide as well as too narrow.", "With spin–orbit coupling a gap in r²SCAN+rVV10 is usually too narrow, so it needn't be nearer the real one than the gap without."], "structure": {"cell": {"a": 5.72, "c": 12.375}, "sites": [["Fr", "2d", "1/3", "2/3", 0.0953], ["Rb", "2d", "1/3", "2/3", 0.4192], ["Na", "2c", 0, 0, 0.2717], ["Sb", "2d", "1/3", "2/3", 0.732]], "relaxed_in": "r²SCAN+rVV10", "starting_structure": "a guess, made by putting other elements into another crystal's structure, with its cell estimated from like compounds, by learned potentials and a fit to DFT's volumes"}, "values": {"mean_charges_e": {"Fr": 0.6, "Rb": 0.68, "Na": 0.75, "Sb": -2.03}, "mean_basin_volumes_Å3": {"Fr": 49.2, "Rb": 33.7, "Na": 14.3, "Sb": 75.2}}, "ground_state": {"method": "r²SCAN+rVV10", "program": "our DFT code", "energy_above_hull_meV_per_atom": 4, "magnetic_order": "none"}, "run_times": {"this_property": ["Our DFT code, r²SCAN+rVV10 single point with Bader charges (8 atoms, 144 k-points): 60 s on 4 vCPUs (Intel Xeon)."]}}